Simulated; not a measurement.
{"title": "Diffusion of Re through V₂N, as an interstitial", "series": ["Guests in V₂N, between the sites", "Re in conducting nitrides, between the sites"], "method": "Plane-wave PAW DFT in our DFT code, in a neutral periodic cell of the ideal crystal, of fixed size, at 0 K, with no zero-point energy or spin–orbit coupling. The learned potential PET-MAD-S 1.6 proposed starting structures, and gives none of the values. r²SCAN relaxed them with quicker settings: a 2×2×2 k-mesh, a smearing of 0.2 eV, coarser grids, larger cores for a host's late metals, and plane waves that fade out around 390 eV. r²SCAN's energies are single points at those structures, on a 6×6×6 mesh (interpolated from a coarser one) with that cutoff at 510 eV and a search for lower electronic and magnetic states, and are extrapolated from a smearing of 0.1 eV to none. PBEsol, RPBE and optB86b-vdW gave single points on the coarse mesh, with spin only where r²SCAN has moments and with those structures stretched to each one's own lattice, and take r²SCAN's correction for the mesh.", "search": "The potential found 50 forms and tried 187 paths between them. r²SCAN then made 41 relaxations, screened the saddles that could matter by single points, and made 45 climbing-image elastic bands, from bent starts. No saddle's vibrations were calculated. The search lets the guest push out a host atom that stays near, but adds no other defect to the ideal crystal. This is diffusion through the perfect lattice, while in a real film grain boundaries are often much faster.", "definitions": "The migration barrier is the highest saddle of the lowest path found on which the guest can travel without end, over the defect's lowest form. The highest saddle over the guest's own element is the solution energy plus the barrier. The guest comes from hexagonal close-packed Re. A relaxation volume is by how much the defect would swell the crystal at a fixed shape (which the bulk modulus also assumes), and directions are on the conventional cell's three axes.", "known_errors": "Interstitials' barriers in compounds haven't been checked against measurements. In tests, a final mesh 1.6 times as dense moved 9 barriers by 0.01 eV on average (0.4% of their size, and 0.03 eV at most), and 21 vacancies' formation energies by 0.03 eV on average (1.4% of their size, and 0.13 eV at most). Cells of twice the size moved 14 barriers by 0.09 eV on average (3.0% of their size, and 0.39 eV at most), and 12 vacancies' formation energies by 0.07 eV on average (2.3% of their size, and 0.29 eV at most). VASP in our DFT code's place moved 7 barriers by 0.01 eV on average (0.3% of their size, and 0.02 eV at most), and 4 vacancies' formation energies by 0.01 eV on average (0.3% of their size, and 0.02 eV at most). The search can miss a lower path or form. Of 53 routes that a test searched again, twice as hard and with other potentials, 4 ended with a saddle or a resting form over 0.1 eV lower, and 2 with one that much higher, by up to 23% of the barrier. ", "host": {"name": "V₂N", "structure": "ε-Fe₂N type, a hexagonal metal with half its octahedral holes filled", "space_group": "P-31m (162)", "r²SCAN lattice constants, Å": [4.876, 4.876, 4.515], "r²SCAN bulk modulus, GPa": 287, "supercell": "108 sites, at least 10.75 Å from their images", "formation energy, eV per atom": {"r²SCAN": -1.1, "PBEsol": -1.12, "RPBE": -0.85, "optB86b-vdW": -1.1}, "r²SCAN mean Bader charges, e": {"V": 0.89, "N": -1.79}, "r²SCAN chemical potentials, in eV from the pure elements'": {"V-rich": {"V": 0.0, "N": -3.29}, "N-rich": {"V": -1.64, "N": 0.0}}}, "values": {"migration barrier, eV": {"r²SCAN": 1.71, "PBEsol": 1.65, "RPBE": 1.68, "optB86b-vdW": 1.61}, "solution energy, eV": {"r²SCAN": 6.09, "PBEsol": 6.19, "RPBE": 5.85, "optB86b-vdW": 5.89}, "highest saddle over the guest's own element, eV": {"r²SCAN": 7.8, "PBEsol": 7.85, "RPBE": 7.53, "optB86b-vdW": 7.5}, "directions": "That barrier is for travel within the (0 0 1) plane or any equivalent.", "migration barrier in all three dimensions (an upper bound), eV": {"r²SCAN": 2.46, "PBEsol": 2.27, "RPBE": 2.39, "optB86b-vdW": 2.26}, "agreement": "r²SCAN, PBEsol, RPBE and optB86b-vdW put the migration barrier from 1.61 to 1.71 eV, a spread of 6% of r²SCAN's value."}, "rates": {"about": "Each is log₁₀ of a rate in s⁻¹, as ν exp(−E/kT) with that functional's energy. ν is 1.8 THz, the frequency in a sine-shaped well of the limiting hop's r²SCAN height, length and mass. That leaves out the entropy and the number of equivalent hops, which can add two or more decades, and an error of 0.1 eV is 0.75 decades at 400 °C.", "one interstitial's passages over the highest saddle": {"100 °C": {"r²SCAN": -10.8, "PBEsol": -10.1, "RPBE": -10.4, "optB86b-vdW": -9.5}, "400 °C": {"r²SCAN": -0.5, "PBEsol": -0.1, "RPBE": -0.3, "optB86b-vdW": 0.2}, "800 °C": {"r²SCAN": 4.2, "PBEsol": 4.5, "RPBE": 4.4, "optB86b-vdW": 4.7}}}, "the lowest form, in r²SCAN": {"form": "The guest lies off the sites, 1.2 Å from the nearest. Empty or shared sites: N (1.2 Å from the guest), V (1.4 Å from the guest). An atom of V (2.1 Å from the guest) lies off the sites, 1.91 Å from an atom of N. An atom of N (3.3 Å from the guest) lies off the sites, 1.95 Å from an atom of V.", "guest's nearest atoms' distances, Å": {"V": [2.15, 2.2, 2.25, 2.64, 2.68, 2.69]}, "guest's Bader charge, e": -1.49, "guest's Bader volume, Å³": 20.0, "guest's moment, μB": 0.0, "relaxation volume, Å³": 19.5, "atoms around the guest (x y z from it, Å)": "V -2.11 -0.30 -0.23; V 1.45 1.65 0.13; V 1.32 -1.81 -0.16; V -0.60 1.34 2.19; V -0.67 1.30 -2.24; V -0.67 -1.48 2.15; V -0.66 -1.52 -2.25; V 1.78 -0.12 2.16; V 1.81 -0.11 -2.22; N -2.39 1.35 -1.24; N 0.19 2.80 1.10; V -1.46 2.66 -0.03; N -2.39 -1.60 1.13; N 0.17 -2.99 -1.21; V -1.43 -2.94 -0.02; N 2.74 1.32 -1.25; N 2.71 -1.53 1.11; N 0.17 -0.10 -3.30; N 0.17 -0.11 3.33"}, "the highest saddle, in r²SCAN": {"on a hop in which": "the guest moves 1.3 Å and an atom of V moves 1.1 Å", "guest's nearest atoms' distances, Å": {"N": [2.17, 2.17, 2.75], "V": [2.31, 2.31, 2.37, 2.37, 2.37, 2.37]}, "guest's Bader charge, e": -0.68, "guest's Bader volume, Å³": 17.8, "guest's moment, μB": 0.0, "relaxation volume, Å³": 18.4, "atoms around the guest (x y z from it, Å)": "N -0.16 -0.10 -2.16; N -0.16 -0.10 2.16; V 1.00 1.50 -1.44; V 1.80 0.12 1.44; V -1.34 1.41 1.35; V 0.55 -1.87 -1.34; V -2.03 0.01 -1.23; V -1.00 -1.77 1.23; N 2.39 1.38 0.00; N -2.75 1.34 0.00; N -0.22 -3.05 0.00; V 1.37 2.73 1.05; V 3.05 -0.18 -1.05; V -1.78 2.73 -1.08; V 1.48 -2.91 1.08"}, "path": {"about": "Energies here are r²SCAN's with the quicker settings, over form A, which is the lowest with the final ones. These hops can be repeated without end, and each round advances the guest by 2.44 Å along [1 0 0] on average.", "forms": {"A": {"energy, eV": 0.0, "form": "The guest lies off the sites, 1.2 Å from the nearest. Empty or shared sites: N (1.2 Å from the guest), V (1.4 Å from the guest). An atom of V (2.1 Å from the guest) lies off the sites, 1.91 Å from an atom of N. An atom of N (3.3 Å from the guest) lies off the sites, 1.95 Å from an atom of V."}, "B": {"energy, eV": 1.01, "form": "The guest is on a site of V, 0.11 Å from its centre. Empty or shared site: V (2.7 Å from the guest). An atom of V (2.8 Å from the guest) lies off the sites, 1.94 Å from an atom of V. An atom of V (3.1 Å from the guest) lies off the sites, 1.94 Å from an atom of V."}, "C": {"energy, eV": 0.95, "form": "The guest is on a site of V, 0.1 Å from its centre. An atom of V (3.7 Å from the guest) lies off the sites, 2.15 Å from an atom of N."}, "D": {"energy, eV": 1.12, "form": "The guest is on a site of V, 0.07 Å from its centre. An atom of V (3.5 Å from the guest) lies off the sites, 2.17 Å from an atom of N."}, "E": {"energy, eV": 1.1, "form": "The guest is on a site of V, 0.09 Å from its centre. An atom of V (2.9 Å from the guest) lies off the sites, 2.17 Å from an atom of V."}, "F": {"energy, eV": 1.07, "form": "The guest is on a site of V, 0.05 Å from its centre. An atom of V (3.4 Å from the guest) lies off the sites, 2.18 Å from an atom of N."}, "G": {"energy, eV": 1.0, "form": "The guest is on a site of V, 0.1 Å from its centre. An atom of V (3.9 Å from the guest) lies off the sites, 2.14 Å from an atom of N."}, "H": {"energy, eV": 1.12, "form": "The guest is on a site of V, 0.13 Å from its centre. Empty or shared site: V (3.0 Å from the guest). An atom of V (2.5 Å from the guest) lies off the sites, 1.93 Å from an atom of V. An atom of V (3.7 Å from the guest) lies off the sites, 1.93 Å from an atom of V."}, "I": {"energy, eV": 1.42, "form": "The guest lies off the sites, 0.87 Å from the nearest. Empty or shared site: V (0.9 Å from the guest). An atom of V (2.2 Å from the guest) lies off the sites, 2.04 Å from an atom of N."}, "J": {"energy, eV": 1.5, "form": "The guest lies off the sites, 1.59 Å from the nearest. Empty or shared sites: V (1.6 Å from the guest), V (1.6 Å from the guest). An atom of V (2.2 Å from the guest) lies off the sites, 1.91 Å from an atom of N. An atom of V (2.3 Å from the guest) lies off the sites, 1.91 Å from an atom of N."}}, "hops": [{"from": "B", "to": "C", "in which": "an atom of V moves 0.65 Å", "top, eV": 1.12}, {"from": "C", "to": "D", "in which": "an atom of V moves 0.68 Å", "top, eV": 1.33}, {"from": "D", "to": "E", "in which": "an atom of V moves 1.28 Å and an atom of V moves 1.22 Å", "top, eV": 1.52}, {"from": "E", "to": "F", "in which": "an atom of V moves 0.94 Å", "top, eV": 1.26}, {"from": "F", "to": "G", "in which": "an atom of V moves 1.2 Å", "top, eV": 1.58}, {"from": "G", "to": "H", "in which": "an atom of V moves 2.32 Å", "top, eV": 1.66}, {"from": "H", "to": "I", "in which": "an atom of V moves 1.19 Å", "top, eV": 1.47}, {"from": "I", "to": "J", "in which": "an atom of V moves 0.79 Å and the guest moves 0.77 Å", "top, eV": 1.51}, {"from": "J", "to": "I", "in which": "the guest moves 1.3 Å and an atom of V moves 1.1 Å", "top, eV": 1.67}, {"from": "I", "to": "H", "in which": "an atom of V moves 1.19 Å", "top, eV": 1.47}, {"from": "H", "to": "G", "in which": "an atom of V moves 2.32 Å", "top, eV": 1.66}, {"from": "G", "to": "F", "in which": "an atom of V moves 1.2 Å", "top, eV": 1.58}, {"from": "F", "to": "E", "in which": "an atom of V moves 0.94 Å", "top, eV": 1.26}, {"from": "E", "to": "D", "in which": "an atom of V moves 1.28 Å and an atom of V moves 1.22 Å", "top, eV": 1.52}, {"from": "D", "to": "C", "in which": "an atom of V moves 0.68 Å", "top, eV": 1.33}, {"from": "C", "to": "B", "in which": "an atom of V moves 0.65 Å", "top, eV": 1.12}]}, "run_times": ["r²SCAN relaxation of the perfect supercell, in our DFT code (108 atoms): 55 s on 16 vCPUs (AMD EPYC).", "r²SCAN single points at the full cutoff, on the fine mesh with a search for lower electronic states, and on the coarse mesh, in our DFT code (108 atoms): 657 s on 16 vCPUs (AMD EPYC).", "single points in PBEsol, RPBE, optB86b-vdW, in our DFT code (108 atoms): 103 s on 8 vCPUs (AMD EPYC).", "relaxations of a reference crystal or molecule in each functional, in our DFT code, 8 runs (1 to 9 atoms): 7 to 49 s each on 8 vCPUs (AMD EPYC).", "a search for forms and paths with the learned potential PET-MAD-S 1.6, which only proposes structures (109 atoms): 3,325 s on 8 vCPUs (AMD EPYC).", "a stretch of the search for the lowest path, which is many r²SCAN relaxations and elastic bands, in our DFT code (109 atoms): 933 s on one H100.", "r²SCAN single points at the full cutoff, on the fine mesh with a search for lower electronic states, and on the coarse mesh, in our DFT code, 7 runs (109 atoms): 37 to 50 s each on one H100.", "single points in PBEsol, RPBE, optB86b-vdW, in our DFT code (109 atoms): 35 s on one H100."]}